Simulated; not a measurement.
{"series": "Ordered monolayers: R = 1H,1H,2H,2H-perfluorodecyl; 4H-SiC(0001), with one OH on each top Si atom; 3.05 molecules per nm²", "what_changes": "the head", "about": "These values are gathered from the members' own records, and the series may have further members that aren't given here. A pair of members is compared in the methods that have both. The methods disagree on it if two put it in opposite orders, each by more than any stated margin, and it's otherwise too close to tell if one is within that margin. Signs are counted likewise. A percentage is null where the mean size is within the margin. Agreement between methods doesn't show that they're right.", "quantities": [{"quantity": "the energy of the equation, per molecule, in eV", "methods_and_checks": ["Plane-wave PAW DFT in VASP 6.6.1, at 0 K with no vibrations. rev-vdW-DF2 relaxed the structures, and r²SCAN+rVV10, optB88-vdW and BEEF-vdW are single points on those. These calculations missed our marks against measured monolayers, as their changes of work function are off by 69 to 87%, mostly too negative, and their energies are unchecked. A second, harder search of 55 random layers found a packing over 0.1 eV lower for 3 of them, by up to 0.3 eV (16%). It moved their changes of work function, which depend strongly on the packing, by about 0.14 eV (12%) on average, and by up to 1.6 eV."], "members": [{"member": "O–H* + R–Si(OH)₃ → O–Si(OH)₂R* + H₂O", "rev-vdW-DF2": -1.17, "r²SCAN+rVV10": -1.33, "optB88-vdW": -1.69, "BEEF-vdW": -1.06}, {"member": "O–H* + R–SiMe₂(NMe₂) → O–SiMe₂R* + HNMe₂", "rev-vdW-DF2": -0.76, "r²SCAN+rVV10": -0.98, "optB88-vdW": -1.32, "BEEF-vdW": -0.66}], "agreement": {"margin": 0.1, "all methods": {"on_each_member's_sign": {"agree": 2, "disagree": 0}, "on_each_pair's_order": {"agree": 1, "disagree": 0}}, "r²SCAN+rVV10 against rev-vdW-DF2": {"on_each_member's_sign": {"agree": 2, "disagree": 0}, "on_each_pair's_order": {"agree": 1, "disagree": 0}, "mean_difference": -0.19, "mean_absolute_difference_as_percent_of_the_mean_size": 19.7, "mean_absolute_difference_in_changes_between_members_as_percent_of_their_mean_size": 14.6}, "optB88-vdW against rev-vdW-DF2": {"on_each_member's_sign": {"agree": 2, "disagree": 0}, "on_each_pair's_order": {"agree": 1, "disagree": 0}, "mean_difference": -0.54, "mean_absolute_difference_as_percent_of_the_mean_size": 56.0, "mean_absolute_difference_in_changes_between_members_as_percent_of_their_mean_size": 9.8}, "BEEF-vdW against rev-vdW-DF2": {"on_each_member's_sign": {"agree": 2, "disagree": 0}, "on_each_pair's_order": {"agree": 1, "disagree": 0}, "mean_difference": 0.105, "mean_absolute_difference_as_percent_of_the_mean_size": 10.9, "mean_absolute_difference_in_changes_between_members_as_percent_of_their_mean_size": 2.4}}}, {"quantity": "the change of work function, in eV", "methods_and_checks": ["Plane-wave PAW DFT in VASP 6.6.1, at 0 K with no vibrations. rev-vdW-DF2 relaxed the structures, and r²SCAN+rVV10, optB88-vdW and BEEF-vdW are single points on those. These calculations missed our marks against measured monolayers, as their changes of work function are off by 69 to 87%, mostly too negative, and their energies are unchecked. A second, harder search of 55 random layers found a packing over 0.1 eV lower for 3 of them, by up to 0.3 eV (16%). It moved their changes of work function, which depend strongly on the packing, by about 0.14 eV (12%) on average, and by up to 1.6 eV."], "members": [{"member": "O–H* + R–Si(OH)₃ → O–Si(OH)₂R* + H₂O", "rev-vdW-DF2": 1.08, "r²SCAN+rVV10": 1.11, "optB88-vdW": 1.08, "BEEF-vdW": 1.11}, {"member": "O–H* + R–SiMe₂(NMe₂) → O–SiMe₂R* + HNMe₂", "rev-vdW-DF2": 0.97, "r²SCAN+rVV10": 1.01, "optB88-vdW": 0.98, "BEEF-vdW": 1.01}], "agreement": {"margin": 0.3, "all methods": {"on_each_member's_sign": {"agree": 2, "disagree": 0}, "on_each_pair's_order": {"agree": 0, "disagree": 0, "too_close_to_tell": 1}}, "r²SCAN+rVV10 against rev-vdW-DF2": {"on_each_member's_sign": {"agree": 2, "disagree": 0}, "on_each_pair's_order": {"agree": 0, "disagree": 0, "too_close_to_tell": 1}, "mean_difference": 0.035, "mean_absolute_difference_as_percent_of_the_mean_size": 3.4, "mean_absolute_difference_in_changes_between_members_as_percent_of_their_mean_size": null}, "optB88-vdW against rev-vdW-DF2": {"on_each_member's_sign": {"agree": 2, "disagree": 0}, "on_each_pair's_order": {"agree": 0, "disagree": 0, "too_close_to_tell": 1}, "mean_difference": 0.005, "mean_absolute_difference_as_percent_of_the_mean_size": 0.5, "mean_absolute_difference_in_changes_between_members_as_percent_of_their_mean_size": null}, "BEEF-vdW against rev-vdW-DF2": {"on_each_member's_sign": {"agree": 2, "disagree": 0}, "on_each_pair's_order": {"agree": 0, "disagree": 0, "too_close_to_tell": 1}, "mean_difference": 0.035, "mean_absolute_difference_as_percent_of_the_mean_size": 3.4, "mean_absolute_difference_in_changes_between_members_as_percent_of_their_mean_size": null}}}]}